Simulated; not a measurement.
{"property": "segregation of a dopant, solute or vacancy to a planar fault", "host": "SiC", "host_structure": "4H", "fault": "stacking fault (4,1) on (0 0 0 1)", "guest": "Se on a site of Si, neutral", "series": ["Guests on sites of Si at the stacking fault (4,1) on (0 0 0 1) in 4H-SiC"], "definition": "A segregation energy is that of the cell with the guest at a site, less that with it at the reference, 9.8 Å from the fault's middle. A negative one means that the fault binds the guest. The fault's numbers are Zhdanov's, counted towards the Si face. The record is for this charge alone, which needn't be the stable one. The perfect crystal has two unlike sites, and the reference is the lower, which is cubic. Far from the fault the hexagonal one lies 0.279 eV higher in r²SCAN, and that much of such a site's energy isn't the fault's doing.", "method": "r²SCAN in VASP 6.6.1, with plane waves and PAW, in a fixed periodic cell of 216 sites, in which the faults lie 23 Å apart and the guest 10.7 Å from its images. The learned potential PET-MAD, which knows no charge, relaxed 24 starts, with the guest or its neighbours pushed off each site. r²SCAN relaxed every atom, from each ideal site, and from six pushes of the guest or a neighbour, shaken and without symmetry. It took the PAW files C, Si and Se, and our own optimiser moved the atoms. Any Bader charges are critic2's, on VASP's grid, and any moments are within the PAW spheres. The plane waves had a cutoff of 500 eV, with Gaussian smearing of 0.01 eV, and energies are taken to zero width. The k-mesh was 2×2×1, shifted off Γ. Each final structure was run with and without spin, unless it had closed shells and a gap of over 0.4 eV, and the lower state kept. HSE06 and PBEsol repeated the main sites as single points on r²SCAN's structures, at 500 and 500 eV. The structures were scaled by 1.001 for PBEsol, which brings the pure host to that functional's own volume. HSE06 began from r²SCAN's spin, at the one k-point (¼, ¼, ¼) and with a coarser grid for the orbitals, and its energies add r²SCAN's change from those to its own mesh and grid. There is no spin–orbit coupling, and no vibration or temperature. Neighbours are listed out to 2.30 Å, or to 1.22 times the nearest one's distance if that is more. The clean fault's and the perfect crystal's values are from smaller cells, with their own meshes and cutoffs.", "known_errors": "No segregation energy has been checked against a measurement. Wider or longer cells moved ten guests' energies by 0.003 eV (3%) on average, and at most by 0.019. A search with about three times the starts, and harder shakes, changed one of 32 cases drawn at random by over 0.01 eV: an interstitial H, by 0.08. None of those guests had a lone pair. Any checks and tests that are quoted were made in another program, our DFT code, on like cells. On 33 cases in semiconductors, the two programs' segregation energies differed on average by 0.005 eV (2%) in r²SCAN and 0.004 (2%) in HSE06, and at most by 0.04 of 1.5 eV.", "doubts": ["Some of these results are doubtful; see the notes after them."], "lowest_site_near_the_fault": {"height_ang": -4.72}, "sites": [{"height_ang": 0.31, "r2SCAN": {"without_the_guest": {"stacking": "cubic", "neighbours_ang": "3 C at 1.883, 1 C at 1.888"}, "neighbours_ang": "3 C at 1.942", "move_off_the_site_ang": 0.52, "bader_charge_e": 0.4, "gap_on_a_mesh_that_misses_the_band_edges_eV": 0.94}}, {"height_ang": -2.21, "r2SCAN": {"without_the_guest": {"stacking": "cubic", "neighbours_ang": "3 C at 1.883, 1 C at 1.888"}, "neighbours_ang": "2 C at 1.946, 1 C at 1.952", "move_off_the_site_ang": 0.5, "bader_charge_e": 0.4, "gap_on_a_mesh_that_misses_the_band_edges_eV": 0.91}}, {"height_ang": 2.82, "r2SCAN": {"without_the_guest": {"stacking": "hexagonal", "neighbours_ang": "3 C at 1.885, 1 C at 1.893"}, "neighbours_ang": "3 C at 1.989", "move_off_the_site_ang": 0.08, "bader_charge_e": 0.6, "gap_on_a_mesh_that_misses_the_band_edges_eV": 0.52}}, {"height_ang": -4.72, "r2SCAN": {"without_the_guest": {"stacking": "cubic", "neighbours_ang": "3 C at 1.882, 1 C at 1.888"}, "neighbours_ang": "3 C at 1.984", "move_off_the_site_ang": 0.06, "bader_charge_e": 0.7, "gap_on_a_mesh_that_misses_the_band_edges_eV": 0.52}}, {"height_ang": -9.76, "role": "the reference", "stands_at_eV": 0.0, "r2SCAN": {"without_the_guest": {"stacking": "cubic", "neighbours_ang": "3 C at 1.882, 1 C at 1.887"}, "neighbours_ang": "3 C at 1.989, 1 C at 2.407", "move_off_the_site_ang": 0.05, "bader_charge_e": 0.7, "gap_on_a_mesh_that_misses_the_band_edges_eV": 0.61}}, {"height_ang": 10.38, "r2SCAN": {"without_the_guest": {"stacking": "hexagonal", "neighbours_ang": "3 C at 1.885, 1 C at 1.893"}, "neighbours_ang": "3 C at 2.102, 1 C at 2.166", "move_off_the_site_ang": 0.02, "bader_charge_e": 0.7, "gap_on_a_mesh_that_misses_the_band_edges_eV": 0.43}}], "relaxation_volume_at_the_reference_from_the_cell's_pressure_r2SCAN_ang3": 8.8, "clean_fault_r2SCAN": {"energy_mJ_per_m2": 15.2, "expansion_along_the_normal_ang": -0.001, "volume_for_each_site_ang3": 10.31}, "perfect_crystal_r2SCAN": {"space_group": "P6_3mc (186)", "unstrained_cell_to_which_the_indices_refer": {"a_ang": 3.076, "b_ang": 3.076, "c_ang": 10.071, "alpha": 90.0, "beta": 90.0, "gamma": 120.0}, "bulk_modulus_at_fixed_shape_and_sites_GPa": 228, "unstrained_gap_on_its_own_denser_mesh_eV": 2.61}, "structures_r2SCAN": {"about": "The atoms are those nearest the guest, in Å from it, with z along the fault's normal.", "cell_ang": [[9.228, -5.328, 0.0], [0.0, 10.655, 0.0], [0.0, 0.0, 22.658]], "at_a_height_of_0.31_ang": ["Se 0.000 0.000 0.000", "C -1.677 -0.968 -0.142", "C 0.000 1.937 -0.142", "C 1.677 -0.969 -0.142", "C 0.000 0.000 2.493", "Si 1.544 -0.891 -2.045", "Si -1.544 -0.891 -2.045", "Si 0.000 1.783 -2.045", "Si 3.119 0.009 0.546", "Si -1.551 -2.706 0.546", "Si -3.119 0.009 0.546", "Si -1.567 2.697 0.546", "Si 1.567 2.697 0.546", "Si 1.552 -2.706 0.546", "C 1.551 0.896 -2.638", "C 0.000 -1.791 -2.638", "C -1.551 0.896 -2.638"], "at_the_reference": ["Se 0.000 0.000 0.000", "C -0.002 -1.873 -0.666", "C 1.622 0.939 -0.666", "C 0.016 -0.008 1.992", "C -1.959 1.132 -0.821", "Si 3.093 0.010 -0.014", "Si 1.538 -2.683 -0.014", "Si -1.594 -0.879 2.506", "Si -0.035 1.821 2.506", "Si -1.605 -2.650 -0.024", "Si 1.493 2.716 -0.024", "Si 1.554 -0.896 2.534", "Si -0.043 -1.756 -2.571", "Si 1.500 0.916 -2.571", "C -0.065 0.038 -3.142", "Si -3.185 0.059 -0.060", "Si -1.642 2.730 -0.060", "Si -1.666 0.963 -2.574"]}, "notes_on_the_results": {"doubts": ["The lowest form found isn't the same at every site, so a lower one may have been missed at some.", "The guest or a neighbour lies off its site at the reference, and some sites have another form or direction, which feels its images differently. In five such cases, our DFT code's r²SCAN energies in a cell with twice the sites differed by 0.01 to 0.04 eV (2 to 28%) at the main site, and by up to 0.09 eV at others."]}, "run_times": ["r²SCAN relaxation of the perfect crystal, in VASP (8 atoms): 614 s on 16 vCPUs (AMD EPYC).", "r²SCAN relaxation of a fault, with single points of it and of the perfect crystal, in VASP (18 atoms): 239 s on 32 vCPUs (AMD EPYC).", "a search of a guest's sites and forms on the learned potential PET-MAD (216 atoms): 99 s on 16 vCPUs (Intel Xeon).", "r²SCAN runs of the wide cell without a guest, in VASP, 2 runs (216 atoms): 504 to 3,154 s each on 32 vCPUs (AMD EPYC).", "r²SCAN relaxation and single point of a guest at one site, in VASP, 42 runs (216 atoms): 1,888 to 24,909 s each on 32 vCPUs (AMD EPYC, Intel Xeon).", "HSE06 single points on r²SCAN's structures, in VASP, 4 runs (216 atoms): 788 to 1,876 s each on 32 vCPUs (AMD EPYC, Intel Xeon).", "PBEsol search for the perfect crystal's volume, in VASP (8 atoms): 41 s on 16 vCPUs (AMD EPYC).", "PBEsol single points on r²SCAN's structures, in VASP, 4 runs (216 atoms): 195 to 892 s each on 32 vCPUs (AMD EPYC)."]}